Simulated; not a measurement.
{"material": "P-4m2 Ga₂AsP(001) [zincblende (100)] on P4/nmm WO₃(001)", "family": "junctions of semiconductors and insulators", "design": {"substrate": "WO3", "film": "Ga2AsP", "fit": 1}, "method": "One abrupt interface between two stoichiometric slabs in vacuum, at 0 K, with the film strained to the substrate. Indices are on the axes of each space group's standard setting. Each crystal was relaxed beforehand in r²SCAN+rVV10 in VASP. The learned potential PET-MAD ranked its faces and endings, and with D3 chose the arrangement, and but for magnetic metals and some other magnets set the film's thinning and inner displacements and each slab's far face, which DFT holds as they are. r²SCAN+rVV10 in our DFT code (PAW, 480 eV, dipole correction) relaxed up to 6 Å on each side of the interface, and the same atoms of each slab alone, for up to three pairs of endings. The values are those of the pair with the highest work of separation less the cost of its two cuts, which is the potential's less what the bare slabs gain in DFT. Band edges are those of the unstrained bulk crystals in HSE06, plus any spin–orbit shift from r²SCAN in VASP, lined up by the atoms' potentials in each slab's middle, and followed to the interface along any field there.", "check_against_measurements": {"summary": "The valence offsets were compared with published measurements on 103 pairs, whatever face was measured, and the conduction offsets on 40, many of them derived from measured gaps. They were 0.91 and 0.93 eV off (root mean square). Half of the valence offsets were within 0.38 eV, but 19 missed by over 1 eV, and the worst by 3.9 eV. Sorted afterwards, those with a face that is said to be made neutral by a partly filled plane, or with a warning of a field, did no better than predicting no change, and those with a gap of over 6 eV were about 1.2 eV off. The work and the dipole are unchecked. About a fifth of the library was added after this comparison: most of its magnets, ordered alloys and semimetals, every crystal of over 24 atoms, and those with Pr, Nd or a noble gas.", "properties": {"valence offset": {"bar": "missed, with a mean error in a change of 0.92 eV, against a bar of 0.35 and 1.76 for predicting no change", "least_change_taken_as_resolved": "0.95 eV"}, "conduction offset": {"bar": "missed, with a mean error in a change of 0.70 eV, against a bar of 0.35 and 1.42 for predicting no change", "least_change_taken_as_resolved": "0.95 eV"}}}, "warnings": ["Under this face, Ga₂AsP's ordered cell has planes with unlike shares of As and P, where a random alloy's are alike. So its bare levels and the values belong to this ordering and ending, and needn't be the alloy's.", "Ga₂AsP is a small ordered cell, which stands for a crystal whose mixed atoms are usually disordered. Its gap and band edges may differ from a random one's by a few tenths of an eV.", "Nothing tests how far the two crystals would react in time, or whether this interface could be grown. Other faces, endings or oxygen contents can give very different values."], "caution": "Some of these results are doubtful; see the notes after them.", "substrate": {"formula": "WO3", "space_group": "P4/nmm", "lattice_lengths_A": [5.302, 5.302, 3.92], "face": "(001)", "cells_in_the_ending": 1, "outer_planes_before_relaxing": "O, WO₄ at 2.0 Å, W at 2.3 Å (the cut goes through a plane of O₂, and leaves it partly filled, with O)", "on_the_relaxed_bare_face": "each element's outermost atom lies at a depth of 0.0 Å for O and 1.7 Å for W", "hse06_gap_eV": 1.66, "r2scan_rvv10_gap_without_spin_orbit_coupling_eV": 0.94, "spin_orbit_coupling_included": true, "bare_ionisation_energy_eV": 8.55, "bare_electron_affinity_eV": 6.88}, "film": {"formula": "Ga2AsP", "space_group": "P-4m2", "lattice_lengths_A": [3.912, 3.912, 5.561], "face": "(001)", "cells_in_the_ending": 2, "outer_planes_before_relaxing": "Ga, As₂ at 1.4 Å, Ga₂ at 2.9 Å", "on_the_relaxed_bare_face": "each element's outermost atom lies at a depth of 0.0 Å for Ga, 0.2 Å for As and 3.2 Å for P", "note": "The lattice lengths are the unstrained crystal's, and the bare levels the strained film's.", "hse06_gap_eV": 1.76, "r2scan_rvv10_gap_without_spin_orbit_coupling_eV": 1.45, "spin_orbit_coupling_included": true, "bare_ionisation_energy_eV": 4.74, "bare_electron_affinity_eV": 2.98}, "fit": "2 cells of Ga₂AsP(001) on 1 of WO₃(001), with [110] along [100], in 28.1 Å² and 80 atoms; the film is strained by −4.2% and −4.2% in the plane and +3.8% along its normal", "values": {"valence_offset_eV": 2.1, "conduction_offset_eV": 2.19, "work_of_separation_J_per_m2": 0.85, "shortest_distance_across_A": 1.87, "interface_dipole_eV": -1.71, "alignment": "a broken gap (type III), with the lower conduction edge in WO₃ and the higher valence edge in Ga₂AsP"}, "standard_errors": {"valence_offset_eV": 0.2, "conduction_offset_eV": 0.2, "interface_dipole_eV": 0.2}, "definitions": {"valence_offset_eV": "The film's valence edge less the substrate's.", "conduction_offset_eV": "The film's conduction edge less the substrate's.", "work_of_separation_J_per_m2": "The energy to part the interface into two relaxed slabs, with the film still strained.", "shortest_distance_across_A": "The shortest distance between an atom of the substrate and one of the film.", "interface_dipole_eV": "How far joining raises the film's levels against the substrate's, from where a common vacuum level puts them.", "standard_errors": "Rough allowances for tied endings, a field in a slab, charge in r²SCAN's bands or a semimetal's gap on the k-mesh. They aren't statistical, and leave out the method's own error."}, "search": ["the learned potential PET-MAD, with D3's dispersion, relaxed 32 placings of 2 pairs of endings, and has a work of separation of 0.85 J/m² for this one", "WO₃ ends, before relaxing and in one cell of its face, in O, WO₄ at 2.0 Å, W at 2.3 Å (the cut goes through a plane of O₂, and leaves it partly filled, with O)", "Ga₂AsP(001) is made neutral by a partly filled outer plane, and ends, before relaxing and in 2 cells of its face, in Ga, As₂ at 1.4 Å, Ga₂ at 2.9 Å", "Ga₂AsP's indices are on its ordered cell's axes, and its (001) is the (100) face of its parent zincblende"], "other_endings": ["in the same DFT with Ga₂AsP ending in Ga, P₂ at 1.3 Å, Ga₂ at 2.7 Å, which ranks 0.06 J/m² behind: valence offset +2.07 eV, conduction offset +2.16 eV, dipole −1.63 eV and work of separation 0.79 J/m², with a bare ionisation energy of 4.85 eV for Ga₂AsP and Ga–O nearest across (its joined cell's furthest atom, of Ga, moved 0.69 Å; less sure, for a field in a slab and charge in r²SCAN's own bands)"], "bonding": "shortest distance across 1.87 Å (Ga–O, the film's atom first); contacts within 1.17 times their covalent radii and 0.7 Å of both atoms' shortest: Ga–O 3.6 per nm² at 1.87 Å", "structure": {"cell_A": [[5.302, 0.0, 0.0], [0.0, 5.302, 0.0], [0.0, 0.0, 60.48]], "symbols": "O W O O O O W O O W O O O O W O O W O O O O W O O W O O O O W O O W O O O O W O O W O O O O W O Ga P P Ga Ga As As Ga Ga P P Ga Ga As As Ga Ga P P Ga Ga As As Ga Ga P P Ga Ga As As Ga", "substrate_atoms": 48, "positions_from_the_learned_potential_A": [[5.3, 2.65, 6.94], [0.01, 2.65, 8.62], [3.95, 1.3, 8.9], [1.35, 1.3, 8.9], [1.35, 4.01, 8.89], [3.94, 4.0, 8.89], [2.66, 0.0, 9.31], [5.3, 2.66, 10.95], [2.65, 5.3, 11.03], [0.0, 2.65, 12.7], [3.98, 1.33, 12.96], [1.33, 1.33, 12.96], [1.33, 3.98, 12.96], [3.98, 3.98, 12.96], [2.65, 0.0, 13.21], [0.0, 2.65, 14.87], [2.65, 0.0, 14.97], [0.0, 2.65, 16.62], [3.98, 1.33, 16.88], [1.33, 1.33, 16.88], [1.33, 3.98, 16.88], [3.98, 3.98, 16.88], [2.65, 0.0, 17.13], [0.0, 2.65, 18.79], [2.65, 0.0, 18.89], [0.0, 2.65, 20.54], [3.98, 1.33, 20.8], [1.33, 1.33, 20.8], [1.33, 3.98, 20.8], [3.98, 3.98, 20.8], [2.65, 0.0, 21.06], [0.0, 2.65, 22.71], [2.65, 0.0, 22.81], [0.0, 2.65, 24.46], [3.98, 1.33, 24.72], [1.33, 1.33, 24.72], [1.33, 3.98, 24.72], [3.98, 3.98, 24.72], [2.65, 5.3, 24.94], [0.01, 2.68, 26.6], [2.65, 5.29, 26.75], [5.29, 2.63, 28.32], [4.01, 1.34, 28.69], [1.31, 1.36, 28.7], [1.29, 3.96, 28.76], [3.99, 3.94, 28.72], [2.63, 5.27, 28.82], [2.69, 0.06, 30.61], [0.86, 3.51, 53.54], [2.39, 5.04, 53.39], [4.63, 1.98, 53.4], [3.51, 3.51, 51.92], [0.86, 0.86, 51.92], [2.18, 2.19, 50.41], [4.84, 4.84, 50.41], [0.85, 3.51, 48.93], [3.51, 0.86, 48.93], [2.18, 4.84, 47.54], [4.83, 2.18, 47.54], [3.51, 3.51, 46.14], [0.85, 0.86, 46.14], [2.18, 2.18, 44.65], [4.83, 4.84, 44.65], [0.85, 3.51, 43.16], [3.51, 0.86, 43.16], [2.18, 4.84, 41.76], [4.83, 2.18, 41.76], [3.51, 3.51, 40.37], [0.85, 0.86, 40.37], [2.18, 2.18, 38.88], [4.83, 4.84, 38.88], [0.86, 3.52, 37.36], [3.5, 0.85, 37.38], [2.19, 4.85, 35.99], [4.82, 2.17, 36.01], [3.52, 3.5, 34.58], [0.84, 0.87, 34.57], [1.94, 2.44, 33.05], [5.08, 4.6, 33.05], [3.3, 0.66, 32.24]], "relaxed_positions_A": [[5.3, 2.65, 6.94], [0.01, 2.65, 8.62], [3.95, 1.3, 8.9], [1.35, 1.3, 8.9], [1.35, 4.01, 8.89], [3.94, 4.0, 8.89], [2.66, 0.0, 9.31], [5.3, 2.66, 10.95], [2.65, 5.3, 11.03], [0.0, 2.65, 12.7], [3.98, 1.33, 12.96], [1.33, 1.33, 12.96], [1.33, 3.98, 12.96], [3.98, 3.98, 12.96], [2.65, 0.0, 13.21], [0.0, 2.65, 14.87], [2.65, 0.0, 14.97], [0.0, 2.65, 16.62], [3.98, 1.33, 16.88], [1.33, 1.33, 16.88], [1.33, 3.98, 16.88], [3.98, 3.98, 16.88], [2.65, 0.0, 17.13], [0.0, 2.65, 18.79], [2.65, 0.0, 18.89], [0.0, 2.65, 20.54], [3.98, 1.33, 20.8], [1.33, 1.33, 20.8], [1.33, 3.98, 20.8], [3.98, 3.98, 20.8], [2.65, 0.0, 21.06], [0.0, 2.65, 22.71], [2.65, 0.0, 22.81], [0.0, 2.65, 24.46], [3.98, 1.33, 24.72], [1.33, 1.33, 24.72], [1.33, 3.98, 24.72], [3.98, 3.98, 24.72], [2.65, 5.3, 24.99], [-0.02, 2.63, 26.63], [2.65, 5.3, 26.77], [5.29, 2.64, 28.34], [3.99, 1.33, 28.8], [1.3, 1.34, 28.75], [1.29, 3.95, 28.76], [3.98, 3.94, 28.75], [2.63, 5.28, 28.93], [2.63, -0.02, 30.71], [0.88, 3.53, 53.51], [2.41, 5.06, 53.36], [4.65, 2.0, 53.37], [3.53, 3.53, 51.89], [0.88, 0.88, 51.9], [2.2, 2.21, 50.38], [4.86, 4.86, 50.38], [0.87, 3.53, 48.9], [3.53, 0.88, 48.9], [2.2, 4.86, 47.51], [4.85, 2.21, 47.51], [3.53, 3.53, 46.12], [0.87, 0.88, 46.12], [2.2, 2.21, 44.62], [4.85, 4.86, 44.62], [0.87, 3.53, 43.13], [3.53, 0.88, 43.13], [2.2, 4.86, 41.74], [4.85, 2.21, 41.74], [3.53, 3.53, 40.34], [0.87, 0.88, 40.34], [2.2, 2.21, 38.85], [4.85, 4.86, 38.85], [0.88, 3.54, 37.33], [3.53, 0.88, 37.37], [2.23, 4.88, 35.97], [4.84, 2.19, 35.98], [3.54, 3.53, 34.56], [0.88, 0.89, 34.56], [1.96, 2.48, 33.03], [5.13, 4.61, 33.03], [3.33, 0.69, 32.29]], "largest_force_eV_per_A": 0.077}, "notes_on_the_results": {"warnings": ["The slab of WO₃ carries a field, by which its levels are put 0.19 eV lower at the interface than in its middle. The values are less sure for that.", "WO₃'s bare levels, and so the dipole, are those of its partly filled plane, and may be far from a real surface's. So may the line-up, where the crystals hardly bond.", "Alone, the slab of Ga₂AsP has states deep in its gap, as a face that isn't fully reconstructed does. Its bare levels, the dipole and the work may therefore be far from a real surface's, and so may the line-up where the crystals hardly bond.", "In r²SCAN's narrower gaps the two crystals' bands overlap, so charge that passes between them may make the offsets too small.", "Alone, the slab of Ga₂AsP has rearranged, moving an atom of Ga by 1.2 Å, much as in the joined cell. Its bare levels are that slab's, and the work is measured against it."]}, "run_times": ["structure search with the learned potential PET-MAD and D3 (80 atoms): 206 s on 16 vCPUs (AMD EPYC).", "r²SCAN+rVV10 potentials and edges of a bulk crystal in our DFT code, 2 runs (4 to 8 atoms): 7 to 8 s each on 16 vCPUs (Intel Xeon).", "HSE06 band edges of a bulk crystal in our DFT code, 2 runs (4 to 8 atoms): 5 to 6 s each on 16 vCPUs (AMD EPYC).", "r²SCAN+rVV10 relaxation of a slab in our DFT code, 5 runs (32 to 80 atoms): 46 to 364 s each on 16 vCPUs (AMD EPYC).", "r²SCAN+rVV10 single point of a slab in our DFT code, 5 runs (32 to 80 atoms): 13 to 73 s each on 16 vCPUs (AMD EPYC, Intel Xeon)."]}